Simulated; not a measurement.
{"formula": "YSc4In15", "space_group": "P4/mmm", "property": "orbital make-up of the electronic states", "method": {"name": "r²SCAN, with Löwdin's projections of the states", "program": "our DFT code", "known_error": "In our tests on 61 crystals, our DFT code and VASP agreed within 0.05 eV on a centre and 1 point on a share nine times in ten, but another choice of orbitals often changes a share by 10 to 60% of itself, and typically moves a centre by 0.1 eV, or by 0.3 for an early metal's d and 0.7 for a metal's p."}, "notes": ["Our DFT code projects the states on free atoms' orbitals, made orthogonal by Löwdin's method, and our own script averages over energy, so counts and shares are approximate.", "A shell's centre is the mean energy of the middle 80% of its filled states, over all its element's atoms, and its marks are the means around their 10% and 90% points. Its count includes its share of the bonds, so a formally empty shell has one too.", "Energies are from the Fermi level, and states are counted down to −17 eV. A shell may have gaps between its marks, so its centre is a mean and needn't be a level. Weight in a distant band can pull a mark far out, and the centre too.", "Densities of states are of both spins, and are converged to about 5%, except beside narrow peaks and in dips. Those at the Fermi level are averaged over about 0.1 eV, so beside a steep edge they take in its tail.", "The rest of the states lies in shells that aren't named, such as most elements' outer s, or in no orbital, as between the atoms. Most metals' empty p shells aren't projected on, so their neighbours' counts and shares take in part of that weight.", "The d shells of Y and Sc are wide enough to take in part of the neighbours' states, so their weight in the filled states and at the Fermi level can be too high.", "These states are calculated without spin–orbit coupling, which would split In 5p."], "structure": {"cell": {"a": 4.523, "c": 22.531}, "sites": [["Y", "1a", 0, 0, 0], ["Sc", "2g", 0, 0, 0.2036], ["Sc", "2g", 0, 0, 0.401], ["In", "1c", 0.5, 0.5, 0], ["In", "2e", 0, 0.5, 0.5], ["In", "2h", 0.5, 0.5, 0.2029], ["In", "2h", 0.5, 0.5, 0.4012], ["In", "4i", 0, 0.5, 0.1048], ["In", "4i", 0, 0.5, 0.3022]], "relaxed_in": "r²SCAN", "starting_structure": "a guess, made by putting other elements into another crystal's structure, and relaxing or resizing it with learned potentials"}, "values": {"filled_shells": {"Y 4d": {"electrons_per_atom": 2.4, "centre_eV": -2.28, "lower_mark_eV": -6.0, "upper_mark_eV": -0.4}, "Sc 3d": {"electrons_per_atom": 2.0, "centre_eV": -1.75, "lower_mark_eV": -5.2, "upper_mark_eV": -0.3}, "In 5s": {"electrons_per_atom": 1.1, "centre_eV": -5.66, "lower_mark_eV": -9.0, "upper_mark_eV": -1.8}, "In 5p": {"electrons_per_atom": 2.1, "centre_eV": -3.46, "lower_mark_eV": -7.7, "upper_mark_eV": -0.9}}, "states_at_the_fermi_level_per_eV_per_atom": 0.46, "mean_states_per_eV_per_atom_in_ranges_from_the_fermi_level": {"−1.5 to 0 eV": 0.44, "−0.3 to 0 eV": 0.44, "0 to 0.3 eV": 0.42, "0 to 1.5 eV": 0.56}, "shares_at_the_fermi_level_percent": {"In 5p": 40, "Sc 3d": 31, "In 5s": 20, "Y 4d": 6, "the rest": 4}, "states_at_the_fermi_level_per_eV_per_atom_of_its_element": {"Y 4d": 0.51, "Sc 3d": 0.7, "In 5s": 0.12, "In 5p": 0.24}}, "ground_state": {"method": "r²SCAN", "program": "our DFT code", "energy_above_hull_meV_per_atom": 1, "magnetic_order": "none"}, "notes_on_the_results": {"notes": ["Within 1.5 eV of the Fermi level the density of states, per eV and atom and averaged over about 0.1 eV, is highest (1.00) at the upper end of that range. Within 1.5 eV of the Fermi level it is lowest (0.33) at −0.60 eV."]}, "run_times": {"this_property": ["Our DFT code, r²SCAN single point with density of states (20 atoms, 192 k-points, 675-point k-mesh for the density of states): 48 s on 16 vCPUs (AMD EPYC)."]}}